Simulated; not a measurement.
{"series": "B at the Σ5 (210)[001] symmetric tilt boundary of bcc metals", "what_changes": "the host", "about": "These values are gathered from the members' own records, and the series may have further members that aren't given here. A pair of members is compared in the methods that have both. The methods disagree on it if two put it in opposite orders, each by more than any stated margin, and it's otherwise too close to tell if one is within that margin. Signs are counted likewise. A percentage is null where the mean size is within the margin. Agreement between methods doesn't show that they're right.", "quantities": [{"quantity": "segregation energy, in eV: the guest's lowest form at the boundary less its lowest in the bulk, so negative where it's bound", "methods_and_checks": ["r²SCAN relaxations, from a learned potential's search, with the other methods as single points on those structures, scaled to their own lattices. They're at 0 K, with one guest in a small periodic cell. In our tests on 14 cases in metals, twice the area moved the lowest segregation energy by 0.04 eV on average (6% of the mean size, and at most 0.20 eV), and the change in the work of separation by 0.05 eV on average (5% of the mean size, and at most 0.39 eV). Harder searches on other potentials found a form over 0.05 eV lower, in the bulk or at the boundary, in none of 40 random cases, and on the faces in 1 of 40. This sort missed its lab check, of segregation energies in metals. Differences between guests' enthalpies in one metal were off by 0.43 eV, or 139% of their measured size. The median of three of our higher-energy boundaries stood for a polycrystal. Ours is the lowest site's energy at 0 K, while a measurement is made hot, and averages over many sites."], "members": [{"member": "Mo", "r²SCAN": -3.21, "PBEsol": -3.24, "RPBE": -3.0}, {"member": "W", "note": "A form that counts at the boundary moves three or more of the host's atoms by over 0.6 Å in this narrow cell, so its energy may depend on the coverage. ", "r²SCAN": -4.2, "PBEsol": -4.16, "RPBE": -3.95}], "agreement": {"margin": 0.05, "all methods": {"on_each_member's_sign": {"agree": 2, "disagree": 0}, "on_each_pair's_order": {"agree": 1, "disagree": 0}}, "PBEsol against r²SCAN": {"on_each_member's_sign": {"agree": 2, "disagree": 0}, "on_each_pair's_order": {"agree": 1, "disagree": 0}, "mean_difference": 0.005, "mean_absolute_difference_as_percent_of_the_mean_size": 0.9, "mean_absolute_difference_in_changes_between_members_as_percent_of_their_mean_size": 7.1}, "RPBE against r²SCAN": {"on_each_member's_sign": {"agree": 2, "disagree": 0}, "on_each_pair's_order": {"agree": 1, "disagree": 0}, "mean_difference": 0.23, "mean_absolute_difference_as_percent_of_the_mean_size": 6.2, "mean_absolute_difference_in_changes_between_members_as_percent_of_their_mean_size": 4.0}}}, {"quantity": "change in the ideal work of separation, in eV for each guest, when the boundary is parted into two free faces, with the guest in its lowest form on or just under either face", "methods_and_checks": ["r²SCAN relaxations, from a learned potential's search, with the other methods as single points on those structures, scaled to their own lattices. They're at 0 K, with one guest in a small periodic cell. In our tests on 14 cases in metals, twice the area moved the lowest segregation energy by 0.04 eV on average (6% of the mean size, and at most 0.20 eV), and the change in the work of separation by 0.05 eV on average (5% of the mean size, and at most 0.39 eV). Harder searches on other potentials found a form over 0.05 eV lower, in the bulk or at the boundary, in none of 40 random cases, and on the faces in 1 of 40. This sort passed its lab check, of the sign of a guest's effect on cohesion in metals. Most of those measurements are loose, and the size of the change is unchecked."], "members": [{"member": "Mo", "r²SCAN": 0.21, "PBEsol": 0.32, "RPBE": 0.31}, {"member": "W", "note": "A form that counts at the boundary moves three or more of the host's atoms by over 0.6 Å in this narrow cell, so its energy may depend on the coverage. Relaxed again without the guest, the host of the form that the cut leaves ends in another form, 0.30 eV below the clean parted cell in r²SCAN. The guest's energies there count from that host. If it takes that form only once the guest has gone, they're too high by as much.", "r²SCAN": 0.28, "PBEsol": 0.42, "RPBE": 0.44}], "agreement": {"margin": 0.05, "all methods": {"on_each_member's_sign": {"agree": 2, "disagree": 0}, "on_each_pair's_order": {"agree": 1, "disagree": 0}}, "PBEsol against r²SCAN": {"on_each_member's_sign": {"agree": 2, "disagree": 0}, "on_each_pair's_order": {"agree": 1, "disagree": 0}, "mean_difference": 0.125, "mean_absolute_difference_as_percent_of_the_mean_size": 51.0, "mean_absolute_difference_in_changes_between_members_as_percent_of_their_mean_size": 42.9}, "RPBE against r²SCAN": {"on_each_member's_sign": {"agree": 2, "disagree": 0}, "on_each_pair's_order": {"agree": 1, "disagree": 0}, "mean_difference": 0.13, "mean_absolute_difference_as_percent_of_the_mean_size": 53.1, "mean_absolute_difference_in_changes_between_members_as_percent_of_their_mean_size": 85.7}}}]}